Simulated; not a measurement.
{"series": "The ideal strength of diamond-cubic C in shear on (1 1 1) along [1 1 -2], by pressure", "what_changes": "the hydrostatic pressure", "about": "These values are gathered from the members' own records, and the series may have further members that aren't given here. A pair of members is compared in the methods that have both. The methods disagree on it if two put it in opposite orders, each by more than any stated margin, and it's otherwise too close to tell if one is within that margin. Signs are counted likewise. A percentage is null where the mean size is within the margin. Agreement between methods doesn't show that they're right.", "quantities": [{"quantity": "the peak stress, in GPa", "methods_and_checks": [{"for": ["-2 GPa", "4 GPa", "8 GPa"], "about": "The ideal strength is the first peak of the true stress against the engineering strain, along a path that keeps the cell's periodicity and the symmetry that the load leaves. It is an upper bound for a crystal with no defects, and real ones usually fail far below it. Each functional followed its own path in VASP 6.6.1 (a patched build), but any value of HSE06's is an estimate from a single point. Values of this sort haven't been checked against measurements."}, {"for": ["0 GPa"], "about": "The ideal strength is the first peak of the true stress against the engineering strain, along a path that keeps the cell's periodicity and the symmetry that the load leaves. It is an upper bound for a crystal with no defects, and real ones usually fail far below it. Each functional followed its own path in VASP 6.6.1 (a patched build), but any value of HSE06's is an estimate from a single point. On the cases calculated so far, the main method missed its check against published measurements, most of them taken from abstracts or at second hand: a crystal's lowest limit in shear differed from the stress at an indenter's first pop-in by 38% (1.9 GPa) at the median of 22 crystals, and was the higher in 12, and the order was right in 83% of the pairs whose measurements differ by over 30%."}], "members": [{"member": "-2 GPa", "r2SCAN": 96.2, "PBEsol": 91.8, "RPBE": 88.3, "HSE06": 103.1}, {"member": "0 GPa", "r2SCAN": 96.9, "PBEsol": 92.7, "RPBE": 89.1, "HSE06": 104.2}, {"member": "4 GPa", "r2SCAN": 98.7, "PBEsol": 93.5, "RPBE": 90.7, "HSE06": 105.5}, {"member": "8 GPa", "r2SCAN": 101.2, "PBEsol": 94.7, "RPBE": 92.9, "HSE06": 112.1}], "agreement": {"margin": 0.2, "all methods": {"on_each_member's_sign": {"agree": 4, "disagree": 0}, "on_each_pair's_order": {"agree": 6, "disagree": 0}}, "PBEsol against r2SCAN": {"on_each_member's_sign": {"agree": 4, "disagree": 0}, "on_each_pair's_order": {"agree": 6, "disagree": 0}, "mean_difference": -5.08, "mean_absolute_difference_as_percent_of_the_mean_size": 5.2, "mean_absolute_difference_in_changes_between_members_as_percent_of_their_mean_size": 45.8}, "RPBE against r2SCAN": {"on_each_member's_sign": {"agree": 4, "disagree": 0}, "on_each_pair's_order": {"agree": 6, "disagree": 0}, "mean_difference": -8.0, "mean_absolute_difference_as_percent_of_the_mean_size": 8.1, "mean_absolute_difference_in_changes_between_members_as_percent_of_their_mean_size": 9.5}, "HSE06 against r2SCAN": {"on_each_member's_sign": {"agree": 4, "disagree": 0}, "on_each_pair's_order": {"agree": 6, "disagree": 0}, "mean_difference": 7.97, "mean_absolute_difference_as_percent_of_the_mean_size": 8.1, "mean_absolute_difference_in_changes_between_members_as_percent_of_their_mean_size": 75.6}}}, {"quantity": "the strain at the peak, in per cent", "methods_and_checks": [{"for": ["-2 GPa", "4 GPa", "8 GPa"], "about": "The ideal strength is the first peak of the true stress against the engineering strain, along a path that keeps the cell's periodicity and the symmetry that the load leaves. It is an upper bound for a crystal with no defects, and real ones usually fail far below it. Each functional followed its own path in VASP 6.6.1 (a patched build), but any value of HSE06's is an estimate from a single point. Values of this sort haven't been checked against measurements."}, {"for": ["0 GPa"], "about": "The ideal strength is the first peak of the true stress against the engineering strain, along a path that keeps the cell's periodicity and the symmetry that the load leaves. It is an upper bound for a crystal with no defects, and real ones usually fail far below it. Each functional followed its own path in VASP 6.6.1 (a patched build), but any value of HSE06's is an estimate from a single point. On the cases calculated so far, the main method missed its check against published measurements, most of them taken from abstracts or at second hand: a crystal's lowest limit in shear differed from the stress at an indenter's first pop-in by 38% (1.9 GPa) at the median of 22 crystals, and was the higher in 12, and the order was right in 83% of the pairs whose measurements differ by over 30%."}], "members": [{"member": "-2 GPa", "r2SCAN": 30.2, "PBEsol": 31.5, "RPBE": 30.2}, {"member": "0 GPa", "r2SCAN": 31.5, "PBEsol": 33.2, "RPBE": 30.4}, {"member": "4 GPa", "r2SCAN": 31.5, "PBEsol": 31.5, "RPBE": 31.5}, {"member": "8 GPa", "r2SCAN": 33.2, "PBEsol": 31.5, "RPBE": 32.5}], "agreement": {"margin": 2.0, "all methods": {"on_each_member's_sign": {"agree": 4, "disagree": 0}, "on_each_pair's_order": {"agree": 0, "disagree": 0, "too_close_to_tell": 6}}, "PBEsol against r2SCAN": {"on_each_member's_sign": {"agree": 4, "disagree": 0}, "on_each_pair's_order": {"agree": 0, "disagree": 0, "too_close_to_tell": 6}, "mean_difference": 0.325, "mean_absolute_difference_as_percent_of_the_mean_size": 3.7, "mean_absolute_difference_in_changes_between_members_as_percent_of_their_mean_size": null}, "RPBE against r2SCAN": {"on_each_member's_sign": {"agree": 4, "disagree": 0}, "on_each_pair's_order": {"agree": 1, "disagree": 0, "too_close_to_tell": 5}, "mean_difference": -0.45, "mean_absolute_difference_as_percent_of_the_mean_size": 1.4, "mean_absolute_difference_in_changes_between_members_as_percent_of_their_mean_size": null}}}]}